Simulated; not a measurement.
{"material": "R-3m BaNiF₆(11-20) on F-43m AlSb(100)", "family": "junctions of semiconductors and insulators", "design": {"substrate": "AlSb", "film": "BaNiF6", "fit": 1}, "method": "One abrupt interface between two stoichiometric slabs in vacuum, at 0 K, with the film strained to the substrate. Indices are on the axes of each space group's standard setting. Each crystal was relaxed beforehand in r²SCAN+rVV10 in VASP. The learned potential PET-MAD ranked its faces and endings, and with D3 chose the arrangement, and but for magnetic metals and some other magnets set the film's thinning and inner displacements and each slab's far face, which DFT holds as they are. r²SCAN+rVV10 in our DFT code (PAW, 480 eV, dipole correction) relaxed up to 6 Å on each side of the interface, and the same atoms of each slab alone, for up to three pairs of endings. The values are those of the pair with the highest work of separation less the cost of its two cuts, which is the potential's less what the bare slabs gain in DFT. Band edges are those of the unstrained bulk crystals in HSE06, plus any spin–orbit shift from r²SCAN in VASP, lined up by the atoms' potentials in each slab's middle, and followed to the interface along any field there.", "check_against_measurements": {"summary": "The valence offsets were compared with published measurements on 103 pairs, whatever face was measured, and the conduction offsets on 40, many of them derived from measured gaps. They were 0.91 and 0.93 eV off (root mean square). Half of the valence offsets were within 0.38 eV, but 19 missed by over 1 eV, and the worst by 3.9 eV. Sorted afterwards, those with a face that is said to be made neutral by a partly filled plane, or with a warning of a field, did no better than predicting no change, and those with a gap of over 6 eV were about 1.2 eV off. The work and the dipole are unchecked. About a fifth of the library was added after this comparison: most of its magnets, ordered alloys and semimetals, every crystal of over 24 atoms, and those with Pr, Nd or a noble gas.", "properties": {"valence offset": {"bar": "missed, with a mean error in a change of 0.92 eV, against a bar of 0.35 and 1.76 for predicting no change", "least_change_taken_as_resolved": "0.95 eV"}, "conduction offset": {"bar": "missed, with a mean error in a change of 0.70 eV, against a bar of 0.35 and 1.42 for predicting no change", "least_change_taken_as_resolved": "0.95 eV"}}}, "known_limit": "Our DFT code often warns that a k-mesh, which is shifted off Γ, lacks the crystal's symmetry. For 107 bulk crystals with that warning, the HSE06 gaps were within 0.1 eV of VASP's. Its effect on the slabs is untested.", "warnings": ["Nothing tests how far the two crystals would react in time, or whether this interface could be grown. Other faces, endings or oxygen contents can give very different values."], "caution": "Some of these results are doubtful; see the notes after them.", "substrate": {"formula": "AlSb", "space_group": "F-43m", "lattice_lengths_A": [6.165, 6.165, 6.165], "face": "(100)", "cells_in_the_ending": 2, "outer_planes_before_relaxing": "Al, Sb₂ at 1.5 Å", "on_the_relaxed_bare_face": "each element's outermost atom lies at a depth of 0.0 Å for Sb and 0.2 Å for Al", "hse06_gap_eV": 1.55, "r2scan_rvv10_gap_without_spin_orbit_coupling_eV": 1.45, "spin_orbit_coupling_included": true, "bare_ionisation_energy_eV": 5.06, "bare_electron_affinity_eV": 3.51}, "film": {"formula": "BaNiF6", "space_group": "R-3m", "lattice_lengths_A": [7.248, 7.248, 6.913], "face": "(11-20)", "cells_in_the_ending": 1, "outer_planes_before_relaxing": "F₂, BaNiF₂ at 1.2 Å, F₂ at 2.5 Å", "on_the_relaxed_bare_face": "each element's outermost atom lies at a depth of 0.0 Å for F, 1.3 Å for Ni and 1.4 Å for Ba", "note": "The lattice lengths are the unstrained crystal's, and the bare levels the strained film's.", "hse06_gap_eV": 3.98, "r2scan_rvv10_gap_without_spin_orbit_coupling_eV": 2.13, "spin_orbit_coupling_included": true, "bare_ionisation_energy_eV": 10.66, "bare_electron_affinity_eV": 6.68}, "fit": "4 cells of BaNiF₆(11-20) on 6 of AlSb(100), with [2-201] along [01-1], in 114.0 Å² and 256 atoms; the film is strained by +2.1% and −3.5% in the plane and +0.8% along its normal", "values": {"valence_offset_eV": -3.58, "conduction_offset_eV": -1.15, "work_of_separation_J_per_m2": 3.11, "shortest_distance_across_A": 1.67, "interface_dipole_eV": 2.02, "alignment": "staggered (type II), with the lower conduction edge in BaNiF₆ and the higher valence edge in AlSb"}, "standard_errors": {}, "definitions": {"valence_offset_eV": "The film's valence edge less the substrate's.", "conduction_offset_eV": "The film's conduction edge less the substrate's.", "work_of_separation_J_per_m2": "The energy to part the interface into two relaxed slabs, with the film still strained.", "shortest_distance_across_A": "The shortest distance between an atom of the substrate and one of the film.", "interface_dipole_eV": "How far joining raises the film's levels against the substrate's, from where a common vacuum level puts them."}, "search": ["the learned potential PET-MAD, with D3's dispersion, relaxed 32 placings of 2 pairs of endings, and has a work of separation of 3.19 J/m² for this one", "AlSb(100) is made neutral by a partly filled outer plane, and ends, before relaxing and in 2 cells of its face, in Al, Sb₂ at 1.5 Å", "BaNiF₆ ends, before relaxing and in one cell of its face, in F₂, BaNiF₂ at 1.2 Å, F₂ at 2.5 Å"], "other_endings": [], "bonding": "shortest distance across 1.67 Å (F–Al, the film's atom first); contacts within 1.17 times their covalent radii and 0.7 Å of both atoms' shortest: F–Al 9.6 per nm² at 1.67–1.82 Å", "structure": {"cell_A": [[0.0, 8.719, 0.0], [-13.078, -4.359, 0.0], [0.0, 0.0, 56.0]], "symbols": "Al Sb Sb Al Al Sb Sb Al Al Sb Sb Al Al Sb Sb Al Al Sb Sb Al Al Sb Sb Al Al Sb Sb Al Al Sb Sb Al Al Sb Sb Al Al Sb Sb Al Al Sb Sb Al Al Sb Sb Al Al Sb Sb Al Al Sb Sb Al Al Sb Sb Al Al Sb Sb Al Al Sb Sb Al Al Sb Sb Al Al Sb Sb Al Al Sb Sb Al Al Sb Sb Al Al Sb Sb Al Al Sb Sb Al Al Sb Sb Al F F Ba Ni F F F F F F Ba Ni F F F F F F Ba Ni F F F F F F Ba Ni F F F F F F Ba Ni F F F F F F Ba Ni F F F F F F Ba Ni F F F F F F Ba Ni F F F F F F Ba Ni F F F F F F Ba Ni F F F F F F Ba Ni F F F F F F Ba Ni F F F F F F Ba Ni F F F F F F Ba Ni F F F F F F Ba Ni F F F F F F Ba Ni F F F F F F Ba Ni F F F F F F Ba Ni F F F F F F Ba Ni F F F F F F Ba Ni F F F F", "substrate_atoms": 96, "positions_from_the_learned_potential_A": [[-8.71, 0.04, 7.55], [-6.8, 4.37, 6.81], [-10.62, 4.37, 6.82], [-6.52, 2.19, 8.4], [-10.89, 2.19, 8.4], [-8.71, 2.14, 9.99], [-8.71, -2.14, 10.0], [-8.72, -0.0, 11.53], [-8.72, 4.36, 11.53], [-6.54, 4.36, 13.07], [-10.9, 4.36, 13.07], [-6.54, 2.18, 14.61], [-10.9, 2.18, 14.61], [-8.72, 2.18, 16.15], [-8.72, -2.18, 16.15], [-8.72, -0.0, 17.69], [-8.72, 4.36, 17.69], [-6.54, 4.36, 19.23], [-10.9, 4.36, 19.23], [-6.54, 2.18, 20.78], [-10.9, 2.18, 20.78], [-8.72, 2.18, 22.32], [-8.72, -2.18, 22.32], [-8.72, -0.0, 23.86], [-8.72, 4.36, 23.86], [-6.47, 4.34, 25.39], [-10.97, 4.34, 25.42], [-6.73, 2.16, 26.94], [-10.86, 2.13, 26.97], [-8.8, 2.77, 28.65], [-8.76, 5.69, 28.4], [-8.1, 5.32, 31.06], [-13.07, -4.32, 7.55], [-11.16, 0.01, 6.81], [-1.9, 4.37, 6.82], [-10.88, -2.17, 8.4], [-2.18, 2.19, 8.4], [-13.07, -2.22, 9.99], [-13.07, 2.22, 10.0], [-0.0, 0.0, 11.53], [-0.0, 4.36, 11.53], [-10.9, 0.0, 13.07], [-2.18, 4.36, 13.07], [-10.9, -2.18, 14.61], [-2.18, 2.18, 14.61], [-13.08, -2.18, 16.15], [-13.08, 2.18, 16.15], [-13.08, -4.36, 17.69], [0.0, 4.36, 17.69], [-10.9, 0.0, 19.23], [-2.18, 4.36, 19.23], [-10.9, -2.18, 20.78], [-2.18, 2.18, 20.78], [0.0, 2.18, 22.32], [0.0, 6.54, 22.32], [0.0, 8.72, 23.86], [-0.0, 4.36, 23.86], [-10.81, -0.06, 25.41], [-2.23, 4.41, 25.38], [-11.0, -2.19, 27.04], [-1.95, 2.24, 26.91], [-13.06, -1.51, 28.63], [-12.99, 1.41, 28.55], [-12.02, 1.12, 32.03], [-4.35, 4.4, 7.55], [-2.44, 0.01, 6.81], [-6.26, 0.01, 6.82], [-2.16, 6.55, 8.4], [-6.54, -2.17, 8.4], [-4.35, 6.5, 9.99], [-4.35, 2.22, 10.0], [-4.36, 4.36, 11.53], [-4.36, 0.0, 11.53], [-2.18, 0.0, 13.07], [-6.54, 0.0, 13.07], [-2.18, 6.54, 14.61], [-6.54, -2.18, 14.61], [-4.36, 6.54, 16.15], [-4.36, 2.18, 16.15], [-4.36, 4.36, 17.69], [-4.36, 0.0, 17.69], [-2.18, 0.0, 19.23], [-6.54, 0.0, 19.23], [-2.18, 6.54, 20.78], [-6.54, 6.54, 20.78], [-4.36, 6.54, 22.32], [-4.36, 2.18, 22.32], [-4.36, 4.36, 23.86], [-4.36, 0.0, 23.86], [-2.1, 0.04, 25.37], [-6.63, -0.03, 25.4], [-1.95, 6.61, 26.93], [-6.65, -2.21, 26.95], [-4.31, -1.27, 28.19], [-4.32, 1.41, 28.01], [-4.34, 0.13, 30.58], [-4.25, 1.35, 49.11], [-1.77, 1.94, 49.19], [-2.98, 6.06, 47.78], [-2.99, 1.7, 47.94], [-2.44, -0.0, 47.89], [-3.54, 3.41, 48.02], [-1.75, 2.07, 46.69], [-4.18, 1.44, 46.62], [-2.6, 7.31, 45.4], [-3.44, 4.7, 45.46], [-1.37, 3.33, 44.22], [-4.64, 4.41, 44.18], [-4.08, 2.72, 44.14], [-1.93, 0.65, 44.25], [-3.42, 4.78, 42.94], [-2.57, 7.38, 42.91], [-4.22, 1.35, 41.77], [-1.82, 2.01, 41.8], [-3.0, 6.06, 40.53], [-3.01, 1.7, 40.53], [-2.43, 0.01, 40.51], [-3.58, 3.39, 40.55], [-1.79, 2.06, 39.29], [-4.21, 1.39, 39.26], [-2.59, 7.34, 38.12], [-3.45, 4.74, 38.15], [-1.43, 3.29, 37.11], [-4.65, 4.41, 36.88], [-4.13, 2.7, 36.85], [-1.87, 0.61, 36.75], [-3.44, 4.62, 35.6], [-2.53, 7.21, 35.64], [-3.58, 1.54, 34.44], [-1.12, 2.21, 33.3], [-12.64, 4.48, 33.43], [-2.91, 1.32, 32.82], [-2.21, -0.3, 33.19], [-3.5, 2.97, 32.33], [-2.77, 0.74, 30.98], [-5.5, 1.23, 31.07], [-7.52, -1.92, 49.11], [-5.04, -1.33, 49.19], [-6.25, 2.79, 47.78], [-6.26, -1.57, 47.94], [-5.71, 5.45, 47.89], [-6.8, 0.14, 48.02], [-5.02, -1.2, 46.69], [-7.45, -1.83, 46.62], [-5.87, 4.04, 45.4], [-6.71, 1.43, 45.46], [-4.64, 0.06, 44.22], [-7.91, 1.14, 44.18], [-7.35, -0.55, 44.14], [-5.2, 6.1, 44.25], [-6.69, 1.51, 42.94], [-5.84, 4.11, 42.91], [-7.49, -1.92, 41.77], [-5.08, -1.26, 41.8], [-6.27, 2.79, 40.53], [-6.28, -1.57, 40.53], [-5.7, 5.46, 40.51], [-6.85, 0.12, 40.55], [-5.06, -1.21, 39.29], [-7.47, -1.88, 39.26], [-5.86, 4.07, 38.12], [-6.72, 1.47, 38.15], [-4.61, 0.03, 36.96], [-7.9, 1.16, 36.87], [-7.39, -0.54, 36.76], [-5.19, 6.12, 36.84], [-6.64, 1.45, 35.61], [-5.87, 4.12, 35.63], [-7.35, -2.22, 34.28], [-4.63, -1.3, 34.32], [-2.74, 5.78, 33.43], [-5.93, -1.69, 33.14], [-5.34, 5.35, 32.94], [-6.5, -0.04, 33.18], [-4.59, -1.2, 31.62], [-7.33, -1.93, 31.59], [-10.78, 3.53, 49.11], [-8.31, 4.12, 49.19], [-9.52, -0.48, 47.78], [-9.53, 3.88, 47.94], [-8.98, 2.18, 47.89], [-10.07, -3.13, 48.02], [-8.29, 4.25, 46.69], [-10.72, 3.62, 46.62], [-9.14, 0.77, 45.4], [-9.98, -1.84, 45.46], [-7.91, 5.51, 44.22], [-11.18, -2.13, 44.18], [-10.62, 4.9, 44.14], [-8.47, 2.83, 44.25], [-9.96, -1.76, 42.94], [-9.11, 0.84, 42.91], [-10.76, 3.53, 41.77], [-8.35, 4.19, 41.8], [-9.54, -0.48, 40.53], [-9.55, 3.88, 40.53], [-8.97, 2.19, 40.51], [-10.12, -3.15, 40.55], [-8.33, 4.24, 39.29], [-10.74, 3.57, 39.26], [-9.13, 0.8, 38.12], [-9.99, -1.8, 38.15], [-7.91, 5.51, 36.97], [-11.22, -2.07, 36.84], [-10.69, 4.95, 36.81], [-8.44, 2.86, 36.91], [-9.96, -1.8, 35.57], [-9.15, 0.94, 35.55], [-10.56, 3.69, 34.49], [-8.08, 3.84, 34.08], [-5.91, 2.68, 33.43], [-9.46, 2.99, 33.33], [-8.33, 1.85, 32.36], [-9.57, 5.18, 31.85], [-6.97, 4.1, 31.06], [-10.91, 2.54, 32.25], [-0.98, 4.62, 49.11], [-11.58, 0.85, 49.19], [-12.79, -3.75, 47.78], [-12.8, 0.61, 47.94], [-12.25, -1.09, 47.89], [-0.27, 6.68, 48.02], [-11.56, 0.98, 46.69], [-0.91, 4.71, 46.62], [-12.41, -2.5, 45.4], [-0.17, 7.97, 45.46], [-11.18, 2.24, 44.22], [-1.37, 7.68, 44.18], [-0.81, 5.99, 44.14], [-11.74, -0.44, 44.25], [-0.15, 8.05, 42.94], [-12.38, -2.43, 42.91], [-0.95, 4.62, 41.77], [-11.62, 0.92, 41.8], [-12.81, -3.75, 40.53], [-12.82, 0.61, 40.53], [-12.24, -1.08, 40.51], [-0.31, 6.66, 40.55], [-11.6, 0.97, 39.29], [-0.94, 4.66, 39.26], [-12.4, -2.47, 38.12], [-0.18, 8.01, 38.15], [-11.14, 2.26, 37.09], [-1.35, 7.62, 36.9], [-0.8, 5.92, 36.96], [-11.75, -0.36, 36.84], [-0.06, 7.85, 35.66], [-12.46, -2.21, 35.41], [-0.94, 4.39, 34.59], [-11.66, 0.61, 33.73], [-9.15, -0.57, 33.44], [-12.84, -1.01, 33.74], [-11.55, -1.93, 32.89], [-0.24, 6.68, 32.05], [-10.78, 0.25, 31.22], [-0.2, 4.28, 31.86]], "relaxed_positions_A": [[-8.71, 0.04, 7.55], [-6.8, 4.37, 6.81], [-10.62, 4.37, 6.82], [-6.52, 2.19, 8.4], [-10.89, 2.19, 8.4], [-8.71, 2.14, 9.99], [-8.71, -2.14, 10.0], [-8.72, 0.0, 11.53], [-8.72, 4.36, 11.53], [-6.54, 4.36, 13.07], [-10.9, 4.36, 13.07], [-6.54, 2.18, 14.61], [-10.9, 2.18, 14.61], [-8.72, 2.18, 16.15], [-8.72, -2.18, 16.15], [-8.72, 0.0, 17.69], [-8.72, 4.36, 17.69], [-6.54, 4.36, 19.23], [-10.9, 4.36, 19.23], [-6.54, 2.18, 20.78], [-10.9, 2.18, 20.78], [-8.72, 2.18, 22.32], [-8.72, -2.18, 22.32], [-8.72, 0.0, 23.86], [-8.72, 4.36, 23.86], [-6.48, 4.4, 25.39], [-10.96, 4.35, 25.43], [-6.78, 2.22, 26.89], [-10.9, 2.15, 26.99], [-8.78, 2.73, 28.6], [-8.74, 5.66, 28.45], [-8.09, 5.36, 31.03], [-13.07, -4.32, 7.55], [-11.16, 0.01, 6.81], [-1.9, 4.37, 6.82], [-10.88, -2.17, 8.4], [-2.18, 2.19, 8.4], [-13.07, -2.22, 9.99], [-13.07, 2.22, 10.0], [0.0, 0.0, 11.53], [0.0, 4.36, 11.53], [-10.9, 0.0, 13.07], [-2.18, 4.36, 13.07], [-10.9, -2.18, 14.61], [-2.18, 2.18, 14.61], [-13.08, -2.18, 16.15], [-13.08, 2.18, 16.15], [-13.08, -4.36, 17.69], [0.0, 4.36, 17.69], [-10.9, 0.0, 19.23], [-2.18, 4.36, 19.23], [-10.9, -2.18, 20.78], [-2.18, 2.18, 20.78], [0.0, 2.18, 22.32], [0.0, 6.54, 22.32], [0.0, 8.72, 23.86], [0.0, 4.36, 23.86], [-10.83, -0.04, 25.42], [-2.23, 4.44, 25.4], [-11.01, -2.19, 27.05], [-1.84, 2.29, 26.92], [-13.03, -1.47, 28.73], [-12.98, 1.46, 28.61], [-12.09, 1.16, 31.99], [-4.35, 4.4, 7.55], [-2.44, 0.01, 6.81], [-6.26, 0.01, 6.82], [-2.16, 6.55, 8.4], [-6.54, -2.17, 8.4], [-4.35, 6.5, 9.99], [-4.35, 2.22, 10.0], [-4.36, 4.36, 11.53], [-4.36, 0.0, 11.53], [-2.18, 0.0, 13.07], [-6.54, 0.0, 13.07], [-2.18, 6.54, 14.61], [-6.54, -2.18, 14.61], [-4.36, 6.54, 16.15], [-4.36, 2.18, 16.15], [-4.36, 4.36, 17.69], [-4.36, 0.0, 17.69], [-2.18, 0.0, 19.23], [-6.54, 0.0, 19.23], [-2.18, 6.54, 20.78], [-6.54, 6.54, 20.78], [-4.36, 6.54, 22.32], [-4.36, 2.18, 22.32], [-4.36, 4.36, 23.86], [-4.36, 0.0, 23.86], [-2.11, 0.01, 25.42], [-6.6, -0.04, 25.39], [-1.96, 6.56, 27.04], [-6.6, -2.19, 27.03], [-4.3, -1.29, 28.28], [-4.31, 1.55, 27.77], [-4.25, -0.08, 30.65], [-4.24, 1.32, 49.1], [-1.77, 1.91, 49.18], [-2.98, 6.03, 47.76], [-2.98, 1.67, 47.93], [-2.43, -0.03, 47.88], [-3.53, 3.38, 48.01], [-1.75, 2.04, 46.68], [-4.18, 1.4, 46.61], [-2.6, 7.27, 45.39], [-3.44, 4.66, 45.44], [-1.36, 3.3, 44.21], [-4.64, 4.38, 44.17], [-4.07, 2.69, 44.12], [-1.92, 0.62, 44.24], [-3.42, 4.75, 42.93], [-2.57, 7.35, 42.9], [-4.22, 1.31, 41.76], [-1.81, 1.98, 41.79], [-3.0, 6.03, 40.52], [-3.0, 1.67, 40.52], [-2.43, -0.02, 40.49], [-3.58, 3.36, 40.54], [-1.79, 2.02, 39.28], [-4.2, 1.36, 39.25], [-2.58, 7.31, 38.1], [-3.45, 4.7, 38.14], [-1.41, 3.28, 37.04], [-4.65, 4.37, 36.87], [-4.1, 2.67, 36.86], [-1.9, 0.61, 36.78], [-3.42, 4.65, 35.61], [-2.54, 7.25, 35.62], [-3.69, 1.5, 34.42], [-1.12, 2.19, 33.34], [-12.6, 4.54, 33.37], [-2.96, 1.33, 32.81], [-2.2, -0.26, 33.16], [-3.57, 2.96, 32.36], [-2.79, 0.8, 30.92], [-5.48, 1.02, 30.88], [-7.51, -1.95, 49.1], [-5.04, -1.36, 49.18], [-6.25, 2.76, 47.76], [-6.25, -1.6, 47.93], [-5.7, 5.41, 47.88], [-6.8, 0.11, 48.01], [-5.02, -1.23, 46.68], [-7.45, -1.87, 46.61], [-5.87, 4.0, 45.39], [-6.71, 1.39, 45.44], [-4.63, 0.03, 44.21], [-7.91, 1.11, 44.17], [-7.34, -0.58, 44.12], [-5.19, 6.07, 44.24], [-6.69, 1.48, 42.93], [-5.84, 4.08, 42.9], [-7.49, -1.96, 41.76], [-5.08, -1.29, 41.79], [-6.27, 2.76, 40.52], [-6.27, -1.6, 40.52], [-5.7, 5.43, 40.49], [-6.84, 0.09, 40.54], [-5.06, -1.25, 39.28], [-7.47, -1.91, 39.25], [-5.85, 4.04, 38.1], [-6.72, 1.44, 38.14], [-4.63, 0.0, 36.87], [-7.92, 1.14, 36.85], [-7.4, -0.56, 36.72], [-5.21, 6.08, 36.86], [-6.64, 1.47, 35.64], [-5.87, 4.07, 35.61], [-7.57, -2.37, 34.24], [-4.71, -1.37, 34.41], [-2.75, 5.82, 33.41], [-6.01, -1.79, 33.24], [-5.36, 5.28, 33.05], [-6.58, -0.1, 33.27], [-4.33, -1.38, 31.71], [-7.24, -1.96, 31.58], [-10.78, 3.5, 49.1], [-8.31, 4.09, 49.18], [-9.52, -0.51, 47.76], [-9.52, 3.85, 47.93], [-8.97, 2.15, 47.88], [-10.07, -3.16, 48.01], [-8.29, 4.22, 46.68], [-10.72, 3.58, 46.61], [-9.14, 0.73, 45.39], [-9.98, -1.88, 45.44], [-7.9, 5.48, 44.21], [-11.17, -2.16, 44.17], [-10.61, 4.87, 44.12], [-8.46, 2.8, 44.24], [-9.96, -1.79, 42.93], [-9.11, 0.81, 42.9], [-10.76, 3.49, 41.76], [-8.35, 4.16, 41.79], [-9.54, -0.51, 40.52], [-9.54, 3.85, 40.52], [-8.97, 2.16, 40.49], [-10.11, -3.18, 40.54], [-8.33, 4.2, 39.28], [-10.74, 3.54, 39.25], [-9.12, 0.77, 38.1], [-9.99, -1.83, 38.14], [-7.96, 5.47, 36.86], [-11.22, -2.1, 36.83], [-10.71, 4.92, 36.75], [-8.46, 2.84, 36.94], [-9.97, -1.76, 35.57], [-9.14, 0.97, 35.48], [-10.65, 3.54, 34.59], [-8.17, 3.55, 34.32], [-6.0, 2.62, 33.36], [-9.51, 2.84, 33.42], [-8.41, 1.83, 32.42], [-9.48, 5.32, 31.97], [-7.05, 4.07, 31.18], [-10.94, 2.55, 32.24], [-0.97, 4.59, 49.1], [-11.58, 0.82, 49.18], [-12.79, -3.78, 47.76], [-12.79, 0.58, 47.93], [-12.24, -1.12, 47.88], [-0.26, 6.65, 48.01], [-11.56, 0.95, 46.68], [-0.91, 4.67, 46.61], [-12.4, -2.54, 45.39], [-0.17, 7.93, 45.44], [-11.17, 2.21, 44.21], [-1.37, 7.65, 44.17], [-0.8, 5.96, 44.12], [-11.73, -0.47, 44.24], [-0.15, 8.02, 42.93], [-12.38, -2.46, 42.9], [-0.95, 4.58, 41.76], [-11.62, 0.89, 41.79], [-12.81, -3.78, 40.52], [-12.81, 0.58, 40.52], [-12.24, -1.11, 40.49], [-0.31, 6.63, 40.54], [-11.59, 0.93, 39.28], [-0.93, 4.63, 39.25], [-12.39, -2.5, 38.1], [-0.18, 7.97, 38.14], [-11.15, 2.23, 37.01], [-1.35, 7.62, 36.87], [-0.79, 5.92, 36.89], [-11.76, -0.38, 36.85], [-0.09, 7.89, 35.61], [-12.46, -2.18, 35.37], [-0.99, 4.38, 34.63], [-11.72, 0.62, 33.68], [-9.22, -0.63, 33.37], [-12.89, -0.96, 33.72], [-11.6, -1.87, 32.84], [-0.27, 6.73, 32.14], [-10.88, 0.31, 31.14], [-0.3, 4.35, 31.84]], "largest_force_eV_per_A": 0.023}, "notes_on_the_results": {"warnings": ["The slab of AlSb carries a field, by which its levels are put 0.20 eV higher at the interface than in its middle. The values are less sure for that.", "Alone, the slab of AlSb has states deep in its gap, as a face that isn't fully reconstructed does. Its bare levels, the dipole and the work may therefore be far from a real surface's, and so may the line-up where the crystals hardly bond.", "The joined cell has rearranged, moving an atom of Al in AlSb by 2.5 Å and an atom of F in BaNiF₆ by 1.9 Å, and another search could end elsewhere.", "The crystals have begun to react or mix, and the values include that. These atoms have lost at least half of their shortest bonds to their own crystal, and are bonded to the other: 2 Al of AlSb (from Sb to F) and 6 F of BaNiF₆ (from Ni to Al).", "Alone, the slab of AlSb has rearranged, moving an atom of Al by 1.6 Å. Its bare levels are that slab's, and the work is measured against it."]}, "run_times": ["structure search with the learned potential PET-MAD and D3 (256 atoms): 1,237 s on 16 vCPUs (AMD EPYC).", "r²SCAN+rVV10 potentials and edges of a bulk crystal in our DFT code, 2 runs (2 to 8 atoms): 6 to 8 s each on 16 vCPUs (AMD EPYC).", "HSE06 band edges of a bulk crystal in our DFT code, 2 runs (2 to 8 atoms): 9 to 15 s each on 16 vCPUs (AMD EPYC).", "r²SCAN+rVV10 relaxation of a slab in our DFT code, 3 runs (96 to 256 atoms): 175 to 1,963 s each on 16 vCPUs (Intel Xeon).", "r²SCAN+rVV10 single point of a slab in our DFT code, 3 runs (96 to 256 atoms): 112 to 1,787 s each on 16 vCPUs (Intel Xeon)."]}